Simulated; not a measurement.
{"material": "R-3m LaCuO₂(01-12) on R-3m RbSmSe₂(11-20)", "family": "junctions of semiconductors and insulators", "design": {"substrate": "RbSmSe2", "film": "LaCuO2", "fit": 1}, "method": "One abrupt interface between two stoichiometric slabs in vacuum, at 0 K, with the film strained to the substrate. Indices are on the axes of each space group's standard setting. Each crystal was relaxed beforehand in r²SCAN+rVV10 in VASP. The learned potential PET-MAD ranked its faces and endings, and with D3 chose the arrangement, and but for magnetic metals and some other magnets set the film's thinning and inner displacements and each slab's far face, which DFT holds as they are. r²SCAN+rVV10 in our DFT code (PAW, 480 eV, dipole correction) relaxed up to 6 Å on each side of the interface, and the same atoms of each slab alone, for up to three pairs of endings. The values are those of the pair with the highest work of separation less the cost of its two cuts, which is the potential's less what the bare slabs gain in DFT. Band edges are those of the unstrained bulk crystals in HSE06, plus any spin–orbit shift from r²SCAN in VASP, lined up by the atoms' potentials in each slab's middle, and followed to the interface along any field there.", "check_against_measurements": {"summary": "The valence offsets were compared with published measurements on 103 pairs, whatever face was measured, and the conduction offsets on 40, many of them derived from measured gaps. They were 0.91 and 0.93 eV off (root mean square). Half of the valence offsets were within 0.38 eV, but 19 missed by over 1 eV, and the worst by 3.9 eV. Sorted afterwards, those with a face that is said to be made neutral by a partly filled plane, or with a warning of a field, did no better than predicting no change, and those with a gap of over 6 eV were about 1.2 eV off. The work and the dipole are unchecked. About a fifth of the library was added after this comparison: most of its magnets, ordered alloys and semimetals, every crystal of over 24 atoms, and those with Pr, Nd or a noble gas.", "properties": {"valence offset": {"bar": "missed, with a mean error in a change of 0.92 eV, against a bar of 0.35 and 1.76 for predicting no change", "least_change_taken_as_resolved": "0.95 eV"}, "conduction offset": {"bar": "missed, with a mean error in a change of 0.70 eV, against a bar of 0.35 and 1.42 for predicting no change", "least_change_taken_as_resolved": "0.95 eV"}}}, "known_limit": "Where our DFT code holds a lanthanide's 4f shell in the core, it uses pslibrary's PAW files with an added f projector. That projector was set by agreement with VASP, so a repeat in VASP isn't wholly independent. Our DFT code often warns that a k-mesh, which is shifted off Γ, lacks the crystal's symmetry. For 107 bulk crystals with that warning, the HSE06 gaps were within 0.1 eV of VASP's. Its effect on the slabs is untested.", "warnings": ["The 4f electrons of Sm are held in the core, as for a trivalent atom, by pslibrary's PAW files with an added f projector that was set by agreement with VASP.", "Nothing tests how far the two crystals would react in time, or whether this interface could be grown. Other faces, endings or oxygen contents can give very different values."], "substrate": {"formula": "RbSmSe2", "space_group": "R-3m", "lattice_lengths_A": [4.289, 4.289, 23.726], "face": "(11-20)", "cells_in_the_ending": 1, "outer_planes_before_relaxing": "RbSmSe₂, RbSmSe₂ at 2.1 Å", "on_the_relaxed_bare_face": "each element's outermost atom lies at a depth of 0.0 Å for Rb, 0.2 Å for Se and 0.7 Å for Sm", "hse06_gap_eV": 2.51, "r2scan_rvv10_gap_without_spin_orbit_coupling_eV": 2.19, "spin_orbit_coupling_included": true, "bare_ionisation_energy_eV": 4.93, "bare_electron_affinity_eV": 2.42}, "film": {"formula": "LaCuO2", "space_group": "R-3m", "lattice_lengths_A": [3.832, 3.832, 16.906], "face": "(01-12)", "cells_in_the_ending": 1, "outer_planes_before_relaxing": "O, LaCu at 0.7 Å, O at 1.3 Å", "on_the_relaxed_bare_face": "each element's outermost atom lies at a depth of 0.0 Å for O, 0.5 Å for La and 0.5 Å for Cu", "note": "The lattice lengths are the unstrained crystal's, and the bare levels the strained film's.", "hse06_gap_eV": 3.82, "r2scan_rvv10_gap_without_spin_orbit_coupling_eV": 2.72, "spin_orbit_coupling_included": true, "bare_ionisation_energy_eV": 5.19, "bare_electron_affinity_eV": 1.37}, "fit": "5 cells of LaCuO₂(01-12) on 2 of RbSmSe₂(11-20), with [2-201] along [1-100], in 117.5 Å² and 192 atoms; the film is strained by +4.4% and −3.0% in the plane and −1.3% along its normal", "values": {"valence_offset_eV": -0.99, "conduction_offset_eV": 0.32, "work_of_separation_J_per_m2": 1.05, "shortest_distance_across_A": 2.28, "interface_dipole_eV": -0.74, "alignment": "straddling (type I), with the lower conduction edge in RbSmSe₂ and the higher valence edge in RbSmSe₂"}, "standard_errors": {}, "definitions": {"valence_offset_eV": "The film's valence edge less the substrate's.", "conduction_offset_eV": "The film's conduction edge less the substrate's.", "work_of_separation_J_per_m2": "The energy to part the interface into two relaxed slabs, with the film still strained.", "shortest_distance_across_A": "The shortest distance between an atom of the substrate and one of the film.", "interface_dipole_eV": "How far joining raises the film's levels against the substrate's, from where a common vacuum level puts them."}, "search": ["the learned potential PET-MAD, with D3's dispersion, relaxed 32 placings, and has a work of separation of 1.10 J/m² for this one", "RbSmSe₂ ends, before relaxing and in one cell of its face, in RbSmSe₂, RbSmSe₂ at 2.1 Å", "LaCuO₂ ends, before relaxing and in one cell of its face, in O, LaCu at 0.7 Å, O at 1.3 Å", "the potential has no spin, and was given Y in place of Sm"], "other_endings": [], "bonding": "shortest distance across 2.28 Å (O–Sm, the film's atom first); contacts within 1.17 times their covalent radii and 0.7 Å of both atoms' shortest: O–Sm 2.6 per nm² at 2.28–2.45 Å, O–Rb 1.7 per nm² at 2.83–2.85 Å, La–Se 5.1 per nm² at 2.99–3.39 Å, Cu–Rb 1.7 per nm² at 3.30–3.37 Å", "structure": {"cell_A": [[7.429, 0.0, 0.0], [-2.476, 15.818, 0.0], [0.0, 0.0, 50.4]], "symbols": "Rb Sm Se Se Rb Sm Se Se Rb Sm Se Se Rb Sm Se Se Rb Sm Se Se Rb Sm Se Se Rb Sm Se Se Rb Sm Se Se Rb Sm Se Se Rb Sm Se Se Rb Sm Se Se Rb Sm Se Se Rb Sm Se Se Rb Sm Se Se Rb Sm Se Se Rb Sm Se Se Rb Sm Se Se Rb Sm Se Se O La Cu O O La Cu O O La Cu O O La Cu O O La Cu O O La Cu O O La Cu O O La Cu O O La Cu O O La Cu O O La Cu O O La Cu O O La Cu O O La Cu O O La Cu O O La Cu O O La Cu O O La Cu O O La Cu O O La Cu O O La Cu O O La Cu O O La Cu O O La Cu O O La Cu O O La Cu O O La Cu O O La Cu O O La Cu O O La Cu O", "substrate_atoms": 72, "positions_from_the_learned_potential_A": [[0.0, 0.0, 7.58], [4.96, 3.96, 8.3], [2.68, 2.51, 7.81], [-0.2, 5.39, 7.81], [1.24, 15.82, 9.86], [1.24, 3.95, 9.8], [6.26, 2.31, 10.03], [3.65, 5.6, 10.03], [-2.47, 15.82, 12.1], [4.95, 3.96, 12.16], [2.49, 2.44, 12.05], [-0.01, 5.47, 12.05], [3.71, 0.0, 14.15], [1.24, 3.95, 14.15], [6.19, 2.36, 14.15], [3.71, 5.55, 14.15], [0.0, 0.0, 16.29], [4.95, 3.95, 16.29], [2.48, 2.36, 16.29], [0.0, 5.55, 16.29], [3.71, 0.0, 18.43], [1.24, 3.95, 18.43], [6.19, 2.36, 18.43], [3.71, 5.55, 18.43], [-2.46, 15.78, 20.53], [4.95, 3.96, 20.49], [2.49, 2.43, 20.51], [-0.0, 5.48, 20.5], [1.25, 15.76, 22.57], [1.25, 3.97, 22.66], [6.22, 2.39, 22.63], [3.7, 5.55, 22.62], [-2.29, 15.79, 24.57], [4.96, 3.98, 24.58], [2.56, 2.35, 24.56], [-0.03, 5.53, 24.7], [2.48, 7.91, 7.58], [0.0, 11.87, 8.3], [5.16, 10.42, 7.81], [2.28, 13.3, 7.81], [-1.24, 7.91, 9.86], [3.72, 11.86, 9.8], [1.31, 10.22, 10.03], [-1.31, 13.51, 10.03], [2.48, 7.91, 12.1], [0.0, 11.86, 12.16], [4.97, 10.35, 12.05], [2.46, 13.38, 12.05], [-1.24, 7.91, 14.15], [3.71, 11.86, 14.15], [1.24, 10.27, 14.15], [-1.24, 13.46, 14.15], [2.48, 7.91, 16.29], [0.0, 11.86, 16.29], [4.95, 10.27, 16.29], [2.48, 13.46, 16.29], [-1.24, 7.91, 18.43], [3.71, 11.86, 18.43], [1.24, 10.27, 18.43], [-1.24, 13.46, 18.43], [2.48, 7.95, 20.53], [-0.01, 11.86, 20.54], [4.95, 10.31, 20.48], [2.46, 13.41, 20.48], [-1.17, 7.9, 22.56], [3.69, 11.87, 22.64], [1.23, 10.33, 22.6], [-1.25, 13.37, 22.62], [2.52, 8.05, 24.6], [-0.04, 11.79, 24.83], [4.97, 10.19, 24.47], [2.34, 13.42, 24.66], [5.94, 6.33, 42.82], [6.03, 8.59, 42.41], [4.42, 5.5, 42.35], [0.9, 7.82, 41.91], [-1.3, 8.65, 40.05], [2.92, 4.69, 39.49], [4.64, 7.84, 39.43], [3.13, 7.02, 38.87], [2.88, 4.66, 37.06], [3.11, 7.0, 36.44], [-0.61, 7.0, 36.44], [3.33, 9.35, 35.83], [2.98, 6.88, 34.01], [5.19, 6.06, 33.39], [1.48, 6.05, 33.39], [5.42, 8.4, 32.78], [5.22, 6.04, 30.93], [5.43, 8.38, 30.39], [3.75, 5.24, 30.22], [0.23, 7.64, 29.7], [5.44, 8.28, 27.94], [1.99, 4.34, 27.19], [3.89, 7.38, 27.6], [2.34, 6.66, 27.05], [3.96, 9.49, 42.82], [4.05, 11.76, 42.41], [2.44, 8.66, 42.35], [-1.08, 10.99, 41.91], [4.15, 11.81, 40.05], [0.94, 7.85, 39.49], [2.65, 11.0, 39.43], [1.14, 10.18, 38.87], [0.9, 7.83, 37.06], [1.13, 10.17, 36.44], [4.84, 10.17, 36.44], [1.35, 12.51, 35.83], [1.0, 10.04, 34.01], [3.21, 9.22, 33.39], [-0.5, 9.22, 33.39], [3.43, 11.56, 32.78], [3.23, 9.22, 30.95], [3.39, 11.56, 30.37], [1.73, 8.43, 30.32], [5.61, 10.73, 29.76], [3.32, 11.53, 27.95], [0.21, 7.57, 27.35], [1.77, 10.82, 27.28], [0.3, 10.13, 26.45], [1.98, 12.66, 42.82], [2.07, 14.92, 42.41], [0.46, 11.82, 42.35], [4.36, 14.15, 41.91], [2.17, 14.98, 40.05], [-1.04, 11.01, 39.49], [0.67, 14.17, 39.43], [-0.84, 13.35, 38.87], [-1.08, 10.99, 37.06], [-0.85, 13.33, 36.44], [2.86, 13.33, 36.44], [-0.63, 15.67, 35.83], [-0.98, 13.2, 34.01], [1.23, 12.38, 33.39], [4.94, 12.38, 33.39], [1.45, 14.73, 32.78], [1.2, 12.39, 30.93], [1.45, 14.74, 30.35], [-0.31, 11.57, 30.34], [3.68, 13.9, 29.72], [1.42, 14.7, 27.92], [5.45, 10.61, 27.38], [-0.0, 13.74, 27.29], [-1.34, 12.79, 26.48], [2.47, 0.0, 42.82], [2.57, 2.27, 42.41], [-1.52, 14.99, 42.35], [4.86, 1.5, 41.91], [2.67, 2.32, 40.05], [4.41, 14.18, 39.49], [1.17, 1.51, 39.43], [7.09, 0.69, 38.87], [4.37, 14.15, 37.06], [7.07, 0.68, 36.44], [3.36, 0.68, 36.44], [-0.13, 3.02, 35.83], [6.95, 0.55, 34.01], [-0.75, 15.55, 33.39], [2.96, 15.54, 33.39], [1.95, 2.07, 32.78], [-0.74, 15.56, 30.92], [2.01, 2.12, 30.37], [-2.24, 14.74, 30.31], [4.21, 1.27, 29.67], [1.89, 2.03, 27.98], [3.67, 13.87, 27.34], [0.31, 1.21, 27.61], [6.26, 0.37, 26.99], [0.49, 3.16, 42.82], [0.58, 5.43, 42.41], [6.4, 2.33, 42.35], [2.88, 4.66, 41.91], [0.68, 5.49, 40.05], [4.9, 1.52, 39.49], [6.62, 4.68, 39.43], [5.11, 3.85, 38.87], [4.86, 1.5, 37.06], [5.09, 3.84, 36.44], [1.38, 3.84, 36.44], [5.32, 6.18, 35.83], [4.96, 3.71, 34.01], [-0.26, 2.89, 33.39], [3.46, 2.89, 33.39], [-0.03, 5.23, 32.78], [-0.23, 2.92, 30.93], [0.06, 5.27, 30.39], [5.72, 2.1, 30.27], [2.24, 4.42, 29.62], [-0.07, 5.28, 28.02], [4.09, 1.2, 27.31], [5.82, 4.46, 27.51], [4.43, 3.65, 26.68]], "relaxed_positions_A": [[0.0, 0.0, 7.58], [4.96, 3.96, 8.3], [2.68, 2.51, 7.81], [-0.2, 5.39, 7.81], [1.24, 15.82, 9.86], [1.24, 3.95, 9.8], [6.26, 2.31, 10.03], [3.65, 5.6, 10.03], [-2.47, 15.82, 12.1], [4.95, 3.96, 12.16], [2.49, 2.44, 12.05], [-0.01, 5.47, 12.05], [3.71, 0.0, 14.15], [1.24, 3.95, 14.15], [6.19, 2.36, 14.15], [3.71, 5.55, 14.15], [0.0, 0.0, 16.29], [4.95, 3.95, 16.29], [2.48, 2.36, 16.29], [0.0, 5.55, 16.29], [3.71, 0.0, 18.43], [1.24, 3.95, 18.43], [6.19, 2.36, 18.43], [3.71, 5.55, 18.43], [-2.47, 15.78, 20.57], [4.95, 3.95, 20.53], [2.48, 2.38, 20.57], [0.0, 5.52, 20.57], [1.24, 15.78, 22.66], [1.24, 3.96, 22.74], [6.21, 2.34, 22.74], [3.7, 5.58, 22.73], [-2.31, 15.79, 24.69], [4.96, 3.98, 24.71], [2.54, 2.32, 24.75], [-0.01, 5.56, 24.87], [2.48, 7.91, 7.58], [0.0, 11.87, 8.3], [5.16, 10.42, 7.81], [2.28, 13.3, 7.81], [-1.24, 7.91, 9.86], [3.72, 11.86, 9.8], [1.31, 10.22, 10.03], [-1.31, 13.51, 10.03], [2.48, 7.91, 12.1], [0.0, 11.86, 12.16], [4.97, 10.35, 12.05], [2.46, 13.38, 12.05], [-1.24, 7.91, 14.15], [3.71, 11.86, 14.15], [1.24, 10.27, 14.15], [-1.24, 13.46, 14.15], [2.48, 7.91, 16.29], [0.0, 11.86, 16.29], [4.95, 10.27, 16.29], [2.48, 13.46, 16.29], [-1.24, 7.91, 18.43], [3.71, 11.86, 18.43], [1.24, 10.27, 18.43], [-1.24, 13.46, 18.43], [2.47, 7.94, 20.57], [-0.01, 11.86, 20.58], [4.94, 10.27, 20.55], [2.46, 13.45, 20.55], [-1.18, 7.89, 22.65], [3.69, 11.87, 22.74], [1.22, 10.28, 22.71], [-1.25, 13.41, 22.72], [2.51, 8.01, 24.73], [-0.03, 11.79, 24.94], [4.95, 10.13, 24.64], [2.34, 13.49, 24.81], [5.97, 6.37, 43.0], [6.06, 8.64, 42.59], [4.45, 5.54, 42.54], [0.93, 7.87, 42.1], [-1.27, 8.69, 40.23], [2.95, 4.73, 39.67], [4.66, 7.88, 39.62], [3.15, 7.06, 39.06], [2.91, 4.7, 37.24], [3.14, 7.05, 36.63], [-0.58, 7.04, 36.63], [3.36, 9.39, 36.01], [3.01, 6.92, 34.19], [5.22, 6.1, 33.58], [1.5, 6.1, 33.58], [5.44, 8.44, 32.96], [5.21, 6.06, 31.11], [5.43, 8.4, 30.55], [3.74, 5.26, 30.4], [0.23, 7.67, 29.87], [5.41, 8.3, 28.12], [1.97, 4.35, 27.34], [3.87, 7.42, 27.75], [2.33, 6.67, 27.24], [3.99, 9.53, 43.0], [4.08, 11.8, 42.59], [2.47, 8.7, 42.54], [-1.06, 11.03, 42.1], [4.18, 11.86, 40.23], [0.97, 7.89, 39.67], [2.68, 11.04, 39.62], [1.17, 10.22, 39.06], [0.93, 7.87, 37.24], [1.16, 10.21, 36.63], [4.87, 10.21, 36.63], [1.38, 12.55, 36.01], [1.03, 10.08, 34.19], [3.24, 9.26, 33.58], [-0.48, 9.26, 33.58], [3.46, 11.6, 32.96], [3.22, 9.24, 31.13], [3.4, 11.58, 30.54], [1.73, 8.45, 30.5], [5.62, 10.76, 29.95], [3.31, 11.56, 28.12], [0.19, 7.58, 27.49], [1.79, 10.85, 27.42], [0.3, 10.13, 26.66], [2.01, 12.7, 43.0], [2.1, 14.96, 42.59], [0.49, 11.87, 42.54], [4.39, 14.19, 42.1], [2.2, 15.02, 40.23], [-1.01, 11.06, 39.67], [0.7, 14.21, 39.62], [-0.81, 13.39, 39.06], [-1.05, 11.03, 37.24], [-0.82, 13.37, 36.63], [2.89, 13.37, 36.63], [-0.6, 15.72, 36.01], [-0.95, 13.25, 34.19], [1.26, 12.42, 33.58], [4.97, 12.42, 33.58], [1.48, 14.77, 32.96], [1.19, 12.41, 31.12], [1.46, 14.76, 30.5], [-0.31, 11.59, 30.52], [3.7, 13.92, 29.9], [1.41, 14.69, 28.09], [5.46, 10.64, 27.54], [-0.01, 13.76, 27.44], [-1.39, 12.83, 26.69], [2.5, 0.04, 43.0], [2.59, 2.31, 42.59], [-1.49, 15.03, 42.54], [4.89, 1.54, 42.1], [2.69, 2.37, 40.23], [4.44, 14.22, 39.67], [1.2, 1.55, 39.62], [7.12, 0.73, 39.06], [4.4, 14.2, 37.24], [7.1, 0.72, 36.63], [3.38, 0.72, 36.63], [-0.1, 3.06, 36.01], [6.97, 0.59, 34.19], [-0.72, 15.59, 33.58], [2.99, 15.59, 33.58], [1.98, 2.11, 32.96], [-0.75, 15.58, 31.11], [2.01, 2.14, 30.53], [-2.24, 14.77, 30.49], [4.21, 1.29, 29.84], [1.86, 2.04, 28.16], [3.69, 13.89, 27.49], [0.3, 1.23, 27.74], [6.25, 0.4, 27.15], [0.52, 3.21, 43.0], [0.61, 5.47, 42.59], [6.43, 2.38, 42.54], [2.91, 4.7, 42.1], [0.71, 5.53, 40.23], [4.93, 1.57, 39.67], [6.64, 4.72, 39.62], [5.14, 3.9, 39.06], [4.89, 1.54, 37.24], [5.12, 3.88, 36.63], [1.4, 3.88, 36.63], [5.34, 6.23, 36.01], [4.99, 3.76, 34.19], [-0.23, 2.93, 33.58], [3.49, 2.93, 33.58], [-0.0, 5.28, 32.96], [-0.24, 2.94, 31.11], [0.06, 5.29, 30.55], [5.72, 2.12, 30.44], [2.24, 4.45, 29.79], [-0.11, 5.29, 28.2], [4.07, 1.21, 27.46], [5.81, 4.47, 27.66], [4.39, 3.66, 26.89]], "largest_force_eV_per_A": 0.076}, "run_times": ["structure search with the learned potential PET-MAD and D3 (192 atoms): 434 s on 16 vCPUs (AMD EPYC).", "r²SCAN+rVV10 potentials and edges of a bulk crystal in our DFT code, 2 runs (4 atoms): 5 to 9 s each on 16 vCPUs (AMD EPYC, Intel Xeon).", "HSE06 band edges of a bulk crystal in our DFT code (4 atoms): 21 s on 16 vCPUs (AMD EPYC).", "HSE06 band edges of a bulk crystal in our DFT code (4 atoms): 7 s on 16 vCPUs (AMD EPYC).", "r²SCAN+rVV10 relaxation of a slab in our DFT code, 3 runs (72 to 192 atoms): 224 to 3,876 s each on 16 vCPUs (Intel Xeon).", "r²SCAN+rVV10 single point of a slab in our DFT code, 3 runs (72 to 192 atoms): 105 to 570 s each on 16 vCPUs (Intel Xeon)."]}